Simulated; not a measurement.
{"property": "segregation of a dopant, solute or vacancy to a planar fault", "host": "SiC", "host_structure": "4H", "fault": "double Shockley stacking fault (6,2) on (0 0 0 1)", "guest": "As on a site of Si, at a charge of +1", "series": ["Guests on sites of Si at the double Shockley stacking fault (6,2) on (0 0 0 1) in 4H-SiC"], "definition": "A segregation energy is that of the cell with the guest at a site, less that with it at the reference, 14.2 Å from the fault's middle. A negative one means that the fault binds the guest. The fault's numbers are Zhdanov's, counted towards the Si face. The cell has a uniform background of opposite charge, and no free carriers. The record is for this charge alone, which needn't be the stable one. The fault is polar: in r²SCAN an electron's potential energy steps by −0.258 eV across it, as the height rises towards the cation face. So a positive guest lies 0.258 eV higher anywhere above the fault, until free carriers screen the step. Its energies are shifted to count from the crystal on the other side, with the repeated cell's own field taken out. Every method takes r²SCAN's step, so they agree more than they otherwise would. The perfect crystal has two unlike sites, and the reference is the lower, which is cubic. Far from the fault the hexagonal one lies 0.001 eV higher in r²SCAN, and that much of such a site's energy isn't the fault's doing.", "method": "r²SCAN, with plane waves and PAW, in a fixed periodic cell of 288 sites, in which the faults lie 30 Å apart and the guest 10.7 Å from its images. The learned potential PET-MAD, which knows no charge, relaxed 24 starts, with the guest or its neighbours pushed off each site. r²SCAN relaxed every atom, from each ideal site, shaken and without symmetry. The plane waves faded out smoothly about a cutoff of 390 eV, with Gaussian smearing of 0.01 eV, and energies are taken to zero width. The k-mesh was 2×2×1, shifted off Γ. The DFT code's search for lower electronic states ran on each final structure, and included magnetic ones. HSE06 and PBEsol repeated the main sites as single points on r²SCAN's structures, at 390 and 390 eV. The structures were scaled by 1.000 for PBEsol, which brings the pure host to that functional's own volume. There is no spin–orbit coupling, and no vibration or temperature. Neighbours are listed out to 2.30 Å, or to 1.22 times the nearest one's distance if that is more.", "known_errors": "No segregation energy has been checked against a measurement. Wider or longer cells moved ten guests' energies by 0.003 eV (3%) on average, and at most by 0.019. A search with about three times the starts, and harder shakes, changed one of 32 cases drawn at random by over 0.01 eV: an interstitial H, by 0.08. None of those guests had a lone pair.", "segregation_energy_on_the_site_nearest_the_fault's_middle_eV": {"r2SCAN": 0.088, "HSE06": 0.088, "PBEsol": 0.09}, "agreement": "The methods agree on the sign. They span 0.002, or 2% of their mean size.", "lowest_site_near_the_fault": {"height_ang": -3.46, "segregation_energy_eV": {"r2SCAN": 0.024, "HSE06": 0.021, "PBEsol": 0.027}}, "sites": [{"height_ang": -0.95, "segregation_energy_eV": {"r2SCAN": 0.088, "HSE06": 0.088, "PBEsol": 0.09}, "r2SCAN": {"without_the_guest": {"stacking": "cubic", "neighbours_ang": "3 C at 1.884, 1 C at 1.889", "bader_charge_e": 2.89}, "neighbours_ang": "4 C at 1.927", "move_off_the_site_ang": 0.0, "bader_charge_e": 1.38, "gap_on_a_mesh_that_misses_the_band_edges_eV": 1.96}}, {"height_ang": 1.57, "segregation_energy_eV": {"r2SCAN": 0.153, "HSE06": 0.155, "PBEsol": 0.154}, "r2SCAN": {"without_the_guest": {"stacking": "cubic", "neighbours_ang": "3 C at 1.884, 1 C at 1.889", "bader_charge_e": 2.89}, "neighbours_ang": "4 C at 1.926", "move_off_the_site_ang": 0.0, "bader_charge_e": 1.38, "gap_on_a_mesh_that_misses_the_band_edges_eV": 1.92}}, {"height_ang": -3.46, "segregation_energy_eV": {"r2SCAN": 0.024, "HSE06": 0.021, "PBEsol": 0.027}, "r2SCAN": {"without_the_guest": {"stacking": "cubic", "neighbours_ang": "3 C at 1.884, 1 C at 1.889", "bader_charge_e": 2.89}, "neighbours_ang": "4 C at 1.927", "move_off_the_site_ang": 0.0, "bader_charge_e": 1.38, "gap_on_a_mesh_that_misses_the_band_edges_eV": 2.05}}, {"height_ang": 4.08, "segregation_energy_eV": {"r2SCAN": 0.221}, "r2SCAN": {"without_the_guest": {"stacking": "cubic", "neighbours_ang": "4 C at 1.885", "bader_charge_e": 2.89}, "neighbours_ang": "4 C at 1.925", "move_off_the_site_ang": 0.0, "bader_charge_e": 1.38, "gap_on_a_mesh_that_misses_the_band_edges_eV": 1.93}}, {"height_ang": -13.54, "segregation_energy_eV": {"r2SCAN": 0.001}, "r2SCAN": {"without_the_guest": {"stacking": "hexagonal", "neighbours_ang": "3 C at 1.886, 1 C at 1.894", "bader_charge_e": 2.89}, "neighbours_ang": "3 C at 1.927, 1 C at 1.935", "move_off_the_site_ang": 0.0, "bader_charge_e": 1.37, "gap_on_a_mesh_that_misses_the_band_edges_eV": 2.4}}, {"height_ang": 14.16, "role": "the reference", "stands_at_eV": 0.258, "r2SCAN": {"without_the_guest": {"stacking": "cubic", "neighbours_ang": "4 C at 1.885", "bader_charge_e": 2.9}, "neighbours_ang": "4 C at 1.923", "move_off_the_site_ang": 0.01, "bader_charge_e": 1.41, "gap_on_a_mesh_that_misses_the_band_edges_eV": 2.35}}], "clean_fault_r2SCAN": {"energy_mJ_per_m2": -0.4, "expansion_along_the_normal_ang": -0.014, "volume_for_each_site_ang3": 10.33}, "perfect_crystal_r2SCAN": {"space_group": "P6_3mc (186)", "unstrained_cell_to_which_the_indices_refer": {"a_ang": 3.078, "b_ang": 3.078, "c_ang": 10.076, "alpha": 90.0, "beta": 90.0, "gamma": 120.0}, "bulk_modulus_at_fixed_shape_and_sites_GPa": 227, "unstrained_gap_eV": 2.61}, "structures_r2SCAN": {"about": "The atoms are those nearest the guest, in Å from it, with z along the fault's normal.", "cell_ang": [[9.233, -5.331, 0.0], [0.0, 10.661, 0.0], [-1.539, 0.888, 30.215]], "at_a_height_of_-0.95_ang": ["As 0.000 0.000 0.000", "C 1.572 -0.908 -0.643", "C -1.572 -0.908 -0.643", "C 0.000 1.815 -0.643", "C 0.000 0.000 1.929", "Si 1.562 2.683 0.008", "Si 3.105 0.011 0.008", "Si -1.543 -2.694 0.008", "Si 1.543 -2.694 0.008", "Si -3.105 0.011 0.008", "Si -1.562 2.683 0.008", "Si 1.562 0.902 2.536", "Si 0.000 -1.804 2.536", "Si -1.562 0.902 2.536", "Si 1.544 -0.891 -2.553", "Si -1.544 -0.891 -2.553", "Si 0.000 1.783 -2.553"], "at_the_reference": ["As 0.000 0.000 0.000", "C -1.569 -0.906 -0.644", "C 0.000 0.000 1.923", "C 1.569 -0.906 -0.644", "C 0.000 1.811 -0.644", "Si 1.561 2.683 0.002", "Si 3.104 0.011 0.002", "Si -1.543 -2.694 0.002", "Si 1.542 -2.694 0.002", "Si -3.104 0.011 0.002", "Si -1.562 2.683 0.002", "Si 1.562 0.902 2.535", "Si -1.562 0.902 2.535", "Si 0.000 -1.804 2.535", "Si -1.546 -0.892 -2.559", "Si 1.546 -0.892 -2.560", "Si 0.000 1.786 -2.560", "C 0.000 0.000 -3.153"]}, "run_times": ["r²SCAN relaxation of the perfect crystal, in the DFT code (8 atoms): 12 s on 8 vCPUs (AMD EPYC).", "r²SCAN relaxation of a fault, with single points of it and of the perfect crystal, in the DFT code, 2 runs (24 to 40 atoms): 54 to 87 s each on 16 vCPUs (AMD EPYC).", "a search of a guest's sites and forms on the learned potential PET-MAD (288 atoms): 96 s on 16 vCPUs (Intel Xeon).", "r²SCAN runs of the wide cell without a guest, in the DFT code, 2 runs (288 atoms): 19 to 132 s each on 16 vCPUs (AMD EPYC).", "r²SCAN relaxation and single point of a guest at one site, in the DFT code, 6 runs (288 atoms): 231 to 287 s each on 16 vCPUs (AMD EPYC).", "HSE06 single points on r²SCAN's structures, in the DFT code (288 atoms): 56 s on one H200.", "PBEsol search for the perfect crystal's volume, in the DFT code (8 atoms): 4 s on 8 vCPUs (AMD EPYC).", "PBEsol single points on r²SCAN's structures, in the DFT code, 4 runs (288 atoms): 105 to 131 s each on 16 vCPUs (AMD EPYC)."]}